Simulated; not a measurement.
{"subject": "Segregation of Al to the Σ5 (310)[001] symmetric tilt boundary of Mo (bcc)", "series": ["Guests at the Σ5 (310)[001] symmetric tilt boundary of Mo (bcc), in which the guest changes", "Al at the grain boundaries of Mo (bcc), in which the boundary changes", "Al at the Σ5 (310)[001] symmetric tilt boundary of bcc metals, in which the host changes"], "method": "Plane-wave PAW r²SCAN, at a cutoff of 450 eV, with no spin–orbit coupling, zero-point energy or entropy. The periodic cell has 130 sites and one guest for every 0.78 nm² of the boundary, 9.3 Å from its images. Its size is fixed, and its second boundary, whose atoms are held, is 13.2 Å away. The learned potential PET-MAD proposed forms at the boundary from 19 starts. r²SCAN relaxed 6 of those forms, mostly the likeliest to be lowest. The perfect crystal, in a cell of 128 sites, was searched likewise. The starts had the guest both on sites and in holes, and an atom that it replaces goes to the perfect crystal. A guest beside a vacancy wasn't tried, and a large one may lie lower there. Relaxations ran to 0.015 eV/Å, looser than the program's default, on 5 k-points with a Gaussian smearing of 0.25 eV. Each energy is a single point on 26 k-points, at a smearing of 0.15 eV, with a search for lower electronic states, extrapolated to no smearing. In those the program solves a few k-points and interpolates to the rest, which isn't its default, and the search's trials take a coarser mesh. The other cells' meshes are about as dense. The other methods are such single points on r²SCAN's lowest structures, scaled to their own volume of Mo: PBEsol (300 eV, lengths × 0.9932) and RPBE (300 eV, lengths × 1.008). Neighbours are an element's atoms up to 1.25 times as far as its nearest. A segregation energy is a form's energy less that of the guest's lowest form in the perfect crystal, so a negative one means that the boundary binds it. Whether the guest would dissolve or precipitate isn't tested.", "known_errors": "In our tests on 14 cases in metals, twice the area moved the lowest segregation energy by 0.04 eV on average (6% of the mean size, and at most 0.20 eV), and the change in the work of separation by 0.05 eV on average (5% of the mean size, and at most 0.39 eV). Harder searches on other potentials found a form over 0.05 eV lower, in the bulk or at the boundary, in none of 40 random cases, and on the faces in 1 of 40.", "lab_check": "This sort missed its lab check, of segregation energies in metals. Differences between guests' enthalpies in one metal were off by 0.43 eV, or 139% of their measured size. The median of three of our higher-energy boundaries stood for a polycrystal. Ours is the lowest site's energy at 0 K, while a measurement is made hot, and averages over many sites.", "clean_boundary": {"method": "r²SCAN", "crystal": "bcc", "sigma": 5, "disorientation_deg": 36.87, "energy_J_m2": 1.835, "excess_volume_A": 0.24, "work_of_separation_J_m2": 4.91, "roomiest_hole_radius_A": 2.19, "roomiest_hole_radius_in_the_bulk_A": 1.76, "repeat_in_coincidence_cells": 1, "found_by": "A search of 1,734 trials on interatomic potentials, ranked by the learned PET-MAD, varied the grains' slide, the boundary's number of atoms and its repeat, at the crystal's composition. r²SCAN relaxed the lowest candidates, and this is the lowest of those that ended soundly, or the simplest that ties with it."}, "in_the_perfect_crystal": [{"form": "in place of Mo", "r²SCAN": {"site_without_the_guest": {"neighbours": "14 Mo at a mean 2.91 Å", "Voronoi_volume_A3": 15.6}, "guest_to_neighbours_A": {"Mo": [2.76, 2.76, 2.76, 2.76, 2.76, 2.76, 2.76, 2.76, 3.11, 3.11, 3.11, 3.11, 3.11, 3.11]}, "guest_Voronoi_volume_A3": 15.9, "largest_move_of_the_host_A": 0.04, "guest_Bader_charge_e": 1.03}}], "at_the_boundary": [{"form": "in place of Mo, 1.2 Å from the plane", "such_places_per_nm2": 12.74, "r²SCAN": {"site_without_the_guest": {"neighbours": "11 Mo at a mean 2.87 Å", "Voronoi_volume_A3": 16.4}, "guest_to_neighbours_A": {"Mo": [2.58, 2.65, 2.68, 2.7, 2.7, 2.73, 3.0, 3.03, 3.05, 3.06, 3.19, 3.22]}, "guest_Voronoi_volume_A3": 16.5, "largest_move_of_the_host_A": 0.06, "guest_Bader_charge_e": 1.11, "segregation_energy_eV": -0.14}}, {"form": "in place of Mo, 2.1 Å from the plane", "such_places_per_nm2": 12.74, "r²SCAN": {"site_without_the_guest": {"neighbours": "13 Mo at a mean 2.90 Å", "Voronoi_volume_A3": 16.0}, "guest_to_neighbours_A": {"Mo": [2.7, 2.71, 2.71, 2.73, 2.75, 2.77, 2.82, 3.03, 3.05, 3.06, 3.09, 3.11, 3.15]}, "guest_Voronoi_volume_A3": 16.3, "largest_move_of_the_host_A": 0.07, "guest_Bader_charge_e": 0.88, "segregation_energy_eV": 0.04}}, {"form": "in place of Mo, on the plane (the roomiest site)", "such_places_per_nm2": 6.37, "r²SCAN": {"site_without_the_guest": {"neighbours": "12 Mo at a mean 2.95 Å", "Voronoi_volume_A3": 17.3}, "guest_to_neighbours_A": {"Mo": [2.65, 2.65, 2.7, 2.7, 3.0, 3.0, 3.12, 3.12, 3.12, 3.12, 3.13, 3.13, 3.3, 3.31]}, "guest_Voronoi_volume_A3": 17.6, "largest_move_of_the_host_A": 0.04, "guest_Bader_charge_e": 1.02, "segregation_energy_eV": 0.04}}, {"form": "in place of Mo, 3.1 Å from the plane (the tightest site)", "such_places_per_nm2": 12.74, "r²SCAN": {"site_without_the_guest": {"neighbours": "13 Mo at a mean 2.88 Å", "Voronoi_volume_A3": 15.6}, "guest_to_neighbours_A": {"Mo": [2.7, 2.73, 2.74, 2.74, 2.76, 2.77, 2.77, 2.78, 3.08, 3.08, 3.09, 3.13, 3.15, 3.3]}, "guest_Voronoi_volume_A3": 15.8, "largest_move_of_the_host_A": 0.05, "guest_Bader_charge_e": 1.04, "segregation_energy_eV": 0.13}}, {"form": "interstitial, on the plane", "such_places_per_nm2": 6.37, "r²SCAN": {"nearest_site_of_the_clean_cell_A": 1.98, "guest_to_neighbours_A": {"Mo": [2.39, 2.39, 2.5, 2.5, 2.53, 2.53, 2.55, 2.56, 2.99]}, "guest_Voronoi_volume_A3": 12.8, "largest_move_of_the_host_A": 0.43, "guest_Bader_charge_e": 1.38, "segregation_energy_eV": 1.54}}], "lowest_form": {"segregation_energy_eV": {"r²SCAN": -0.14, "PBEsol": -0.1, "RPBE": -0.12}, "agreement": "The methods agree on the sign. In r²SCAN, PBEsol and RPBE the boundary binds the guest. They span 0.04 eV, or 29% of the largest."}, "cohesion": {"method": "The cell is parted at the weakest cut that was found for the clean boundary (others may be as weak) by 13 Å of vacuum, with a dipole correction, and relaxed. The change in the work of separation is the guest's energy on the faces less that in its lowest form at the boundary (Rice and Wang's measure), so a positive one strengthens it and a negative one embrittles it. This is ideal brittle parting, with no plasticity, and it matters only as far as the guest gathers there. r²SCAN relaxed 3 of the potential's forms on the faces.", "lab_check": "This sort passed its lab check, of the sign of a guest's effect on cohesion in metals. Most of those measurements are loose, and the size of the change is unchecked.", "with_the_guest_in_its_lowest_form_on_or_just_under_either_face": {"form": "in place of Mo, in the outermost plane of a face", "r²SCAN": {"site_without_the_guest": {"neighbours": "7 Mo at a mean 2.79 Å"}, "guest_to_neighbours_A": {"Mo": [2.67, 2.68, 2.71, 2.71, 3.01, 3.09, 3.09, 3.12]}, "largest_move_of_the_host_A": 0.09, "guest_Bader_charge_e": 0.55, "change_in_work_function_eV": 0.06, "segregation_energy_eV": -1.23}, "change_in_work_of_separation_eV_per_guest": {"r²SCAN": -1.09, "PBEsol": -1.14, "RPBE": -0.99}, "at_this_coverage": {"r²SCAN": {"J_m2": -0.22, "percent_of_the_clean_work": -4.5}}, "agreement": "The methods agree on the sign. In r²SCAN, PBEsol and RPBE it lowers the work of separation of the boundary. They span 0.15 eV, or 13% of the largest."}, "with_the_guest_left_where_that_cut_finds_it": "the same form"}, "structure": {"about": "The lowest form at the boundary, relaxed in r²SCAN, in Å, from the guest outwards. The boundary is normal to z.", "cell": [[7.877, 4.982, 0.0], [-7.877, 4.982, 0.0], [0.0, 0.0, 26.391]], "atoms": "Al 0.00 0.00 0.00; Mo 0.75 -0.05 2.46; Mo -1.58 1.01 -1.88; Mo -1.24 2.00 1.29; Mo -1.55 -2.03 -0.87; Mo 1.61 1.02 -1.91; Mo 1.61 -2.02 -0.88; Mo 0.01 -1.00 -2.83; Mo 1.90 2.00 1.24; Mo 3.05 -0.01 0.04; Mo 0.03 2.94 -0.85; Mo -3.19 -0.02 0.05; Mo 0.35 -2.95 1.24; Mo -2.39 -0.04 2.44; Mo -0.92 -2.03 3.37; Mo -2.79 -2.97 1.25; Mo 0.02 1.99 -3.86; Mo -3.14 -1.02 -2.87; Mo -3.12 2.97 -0.86; Mo 3.17 -1.02 -2.88; Mo 0.01 -4.00 -1.86; Mo 2.24 -2.03 3.35; Mo 0.65 2.96 3.36; Mo -0.90 0.98 4.36; Mo 3.93 -0.04 2.43; Mo -4.38 2.01 1.25; Mo 2.24 0.98 4.34; Mo -1.56 -0.01 -4.85; Mo 1.59 -0.01 -4.86; Mo -2.49 2.96 3.35; Mo -1.56 -3.00 -3.86; Mo 1.60 -3.00 -3.86; Mo -1.55 3.98 -2.87; Mo -4.71 0.99 -1.86; Mo -4.70 -2.00 -0.85; Mo 4.75 1.00 -1.86; Mo -3.13 1.99 -3.85; Mo 3.17 1.99 -3.85; Mo 0.67 -1.03 5.37; Mo -4.07 -2.04 3.35; Mo 0.68 -4.00 4.36; Mo -2.48 -1.03 5.37; Mo -4.05 0.98 4.35; Mo -5.54 -0.04 2.44; Mo 0.02 -2.00 -5.84; Mo 6.22 -0.03 0.05; Mo -6.37 -0.01 0.05; Mo 3.82 -1.02 5.36; Mo 0.67 1.97 6.34; Mo -0.91 3.96 5.36; Mo -1.56 2.98 -5.85; Mo -4.71 -0.01 -4.84; Mo 1.59 2.98 -5.85; Mo 4.74 -0.01 -4.84; Mo 0.02 0.99 -6.85; Mo -3.13 -2.01 -5.86; Mo 3.16 -2.01 -5.86; Mo -6.28 -1.00 -2.87; Mo 5.40 0.98 4.35; Mo -0.90 -3.01 6.35; Mo -2.48 1.97 6.34; Mo 2.25 -3.01 6.35; Mo -0.90 -0.02 7.34; Mo 7.07 -0.02 2.43; Mo -3.13 0.99 -6.84; Mo 3.17 0.99 -6.84; Mo 3.82 1.98 6.35; Mo 2.25 -0.02 7.33; Mo -5.63 -1.03 5.36; Mo -1.56 -1.00 -7.83; Mo 1.59 -1.00 -7.83; Mo -1.56 -3.99 -6.85; Mo -4.05 -0.01 7.34; Mo 0.67 -2.02 8.35; Mo 0.02 3.98 -7.83; Mo -0.90 2.97 8.35; Mo -2.48 -2.02 8.35; Mo 5.40 -0.02 7.34; Mo 2.25 2.97 8.35; Mo -1.57 1.97 -8.84; Mo 1.58 1.97 -8.84; Mo -4.71 -1.00 -7.83; Mo 4.74 -1.00 -7.83; Mo -7.86 0.00 -4.85; Mo 0.01 -3.01 -8.84; Mo -6.28 0.99 -6.85; Mo 3.82 -2.02 8.35; Mo 0.67 0.98 9.34; Mo -2.48 0.98 9.34; Mo 0.03 0.00 -9.84; Mo 3.83 0.98 9.34; Mo -0.90 -4.01 9.34; Mo -4.72 1.97 -8.84; Mo 4.74 1.97 -8.84; Mo -7.21 -0.02 7.34; Mo -3.12 0.00 -9.83; Mo 3.18 0.00 -9.83; Mo -0.90 -1.01 10.33; Mo 2.25 -1.01 10.32; Mo -5.63 0.98 9.34; Mo 1.50 -2.00 -10.75; Mo -1.65 -2.00 -10.75; Mo 0.67 3.98 10.33; Mo -4.05 -1.01 10.32; Mo -0.08 2.99 -10.75; Mo -0.89 1.97 11.33; Mo 3.07 2.99 -10.75; Mo -6.27 0.00 -9.83; Mo 5.40 -1.01 10.32; Mo 6.33 0.00 -9.84; Mo 2.26 1.97 11.33; Mo 0.68 -3.01 11.33; Mo 4.65 -2.00 -10.75; Mo -2.47 -3.01 11.33; Mo -1.23 0.95 -11.95; Mo 1.92 0.95 -11.95; Mo -4.04 1.97 11.33; Mo 0.66 0.00 12.33; Mo -2.49 0.00 12.33; Mo 0.35 -4.04 -11.95; Mo -4.38 0.95 -11.95; Mo 3.81 0.00 12.33; Mo 5.07 0.95 -11.95; Mo -0.81 -2.00 -13.14; Mo 2.34 -2.00 -13.14; Mo 0.77 2.99 -13.14; Mo -5.64 0.00 12.33; Mo -2.38 2.99 -13.14; Mo -3.96 -2.00 -13.14; Mo 6.96 0.00 12.33"}, "run_times": ["relaxations with the learned potential PET-MAD, which propose the guest's sites, 3 runs (128 to 130 atoms): 88 to 113 s each on 16 vCPUs (AMD EPYC).", "r²SCAN relaxation, 14 runs (128 to 131 atoms): 158 to 1,121 s each on 8 vCPUs (AMD EPYC).", "r²SCAN single point, with a search for lower electronic states, in the DFT code, 2 runs (128 to 130 atoms): 340 to 596 s each on 16 vCPUs (AMD EPYC).", "r²SCAN single point, with a search for lower electronic states, in the DFT code, 7 runs (128 to 131 atoms): 37 to 69 s each on one H200.", "PBEsol stresses of the perfect crystal, for its lattice, in the DFT code (1 atoms): 5 s on 16 vCPUs (AMD EPYC).", "PBEsol single point, with a search for lower electronic states, in the DFT code, 3 runs (128 to 130 atoms): 144 to 279 s each on 16 vCPUs (AMD EPYC).", "RPBE stresses of the perfect crystal, for its lattice, in the DFT code (1 atoms): 4 s on 16 vCPUs (AMD EPYC).", "RPBE single point, with a search for lower electronic states, in the DFT code, 3 runs (128 to 130 atoms): 100 to 261 s each on 16 vCPUs (AMD EPYC).", "r²SCAN single point, with a search for lower electronic states, in the DFT code (130 atoms): 45 s on one H100.", "PBEsol single point, with a search for lower electronic states, in the DFT code, 3 runs (130 atoms): 20 to 28 s each on one H200.", "RPBE single point, with a search for lower electronic states, in the DFT code, 3 runs (130 atoms): 19 to 28 s each on one H200.", "r²SCAN relaxation (130 atoms): 21 s on one H100.", "r²SCAN relaxation, 3 runs (130 to 131 atoms): 17 to 21 s each on one H200."]}